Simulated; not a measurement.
{"formula": "Rb2ReO2F4", "space_group": "Cmc2_1", "property": "orbital make-up of the electronic states", "method": {"name": "r²SCAN, with Löwdin's projections of the states", "program": "our DFT code", "known_error": "In our tests on 61 crystals, our DFT code and VASP agreed within 0.05 eV on a centre and 1 point on a share nine times in ten, but another choice of orbitals often changes a share by 10 to 60% of itself, and typically moves a centre by 0.1 eV, or by 0.3 for an early metal's d and 0.7 for a metal's p."}, "notes": ["Our DFT code projects the states on free atoms' orbitals, made orthogonal by Löwdin's method, and our own script averages over energy, so counts and shares are approximate.", "A shell's centre is the mean energy of the middle 80% of its filled states, over all its element's atoms, and its marks are the means around their 10% and 90% points. Its count includes its share of the bonds, so a formally empty shell has one too.", "What a shell has below the lowest energy that is counted, as in the 2s bands of N, O and F, is left out, so its count can be short.", "Energies are from the valence-band top, and states are counted down to −12 eV, or −17 for Rb 4p. A shell may have gaps between its marks, so its centre is a mean and needn't be a level. Weight in a distant band can pull a mark far out, and the centre too.", "The shares of the highest filled and the lowest empty state are means over any states that are degenerate with them. Those within 0.3 eV can differ, since a flatter band nearby can outweigh that state.", "The rest of the states lies in shells that aren't named, such as most elements' outer s, or in no orbital, as between the atoms. Most metals' empty p shells aren't projected on, so their neighbours' counts and shares take in part of that weight.", "These states are calculated without spin–orbit coupling, which would split Rb 4p and Re 5d.", "The remaining notes are on the crystal's structure and ground state.", "The magnetic orders were compared without spin–orbit coupling, which is strong on Re, and can change which is lowest.", "r²SCAN can choose the wrong magnetic order, or give one to a crystal that really has none."], "caution": "The crystal's structure or ground state is in some doubt; see the notes after the results.", "values": {"filled_shells": {"Rb 4p": {"electrons_per_atom": 6.0, "centre_eV": -10.46, "lower_mark_eV": -10.7, "upper_mark_eV": -10.1}, "Re 5d": {"electrons_per_atom": 4.0, "centre_eV": -6.14, "lower_mark_eV": -7.6, "upper_mark_eV": -0.8}, "O 2p": {"electrons_per_atom": 4.7, "centre_eV": -4.46, "lower_mark_eV": -6.9, "upper_mark_eV": -3.0}, "F 2p": {"electrons_per_atom": 5.6, "centre_eV": -5.21, "lower_mark_eV": -7.3, "upper_mark_eV": -3.9}}, "shares_within_0.3_eV_of_the_valence_band_top_percent": {"Re 5d": 56, "O 2p": 24, "F 2p": 17, "the rest": 3}, "shares_within_0.3_eV_of_the_conduction_band_bottom_percent": {"Re 5d": 57, "O 2p": 30, "F 2p": 9, "the rest": 4}, "shares_of_the_highest_filled_state_percent": {"Re 5d": 56, "O 2p": 24, "F 2p": 17, "the rest": 3}, "shares_of_the_lowest_empty_state_percent": {"Re 5d": 57, "O 2p": 30, "F 2p": 9, "the rest": 5}}, "structure": {"cell": {"a": 5.979, "b": 14.288, "c": 7.069}, "sites": [["Rb", "4a", 0, 0.0504, -0.008], ["Rb", "4a", 0, 0.2721, 0.5], ["Re", "4a", 0, 0.3848, 0.9736], ["O", "8b", 0.2366, 0.3864, 0.8319], ["F", "4a", 0, 0.2473, 0.9753], ["F", "4a", 0, 0.4817, 0.5098], ["F", "8b", 0.2129, 0.3749, 0.1955]], "relaxed_in": "r²SCAN", "starting_structure": "a guess, made by putting other elements into another crystal's structure, and relaxing or resizing it with learned potentials"}, "ground_state": {"method": "r²SCAN", "program": "our DFT code", "energy_above_hull_meV_per_atom": 0, "magnetic_order": "antiferromagnetic", "kind_of_order_is_decided_in_this_method": false}, "notes_on_the_results": {"notes": ["The highest energy at which Rb 4p holds most of the states is −10.25 eV, and the next band begins 2.35 eV above that.", "The remaining notes are on the crystal's structure and ground state.", "The magnetic order is undecided, since the lowest states are too close to rank with confidence.", "The gap depends on the order: in r²SCAN and on the same k-points, another state, with a net moment of 1.0 μB per formula unit, has a gap that is 0.13 eV narrower.", "Without a U, the gap in r²SCAN of a compound with moments on an open d shell can be several times too narrow."]}, "run_times": {"this_property": ["Our DFT code, r²SCAN single point with density of states (18 atoms, 100 k-points, 800-point k-mesh for the density of states, spin-polarised): 4.3 min on 16 vCPUs (Intel Xeon)."]}}